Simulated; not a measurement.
{"formula": "Y4SiSb2", "space_group": "I-42d", "property": "plasma frequency and Fermi velocity", "method": {"name": "r²SCAN+rVV10", "program": "The DFT code and BoltzTraP2 26.3.1", "known_error": "In our tests on 28 metals, its plasma frequencies missed the measured ones by 13% in the median and were mostly too high, most of all in the magnets Fe and FeSn, at 1.7 and 2.6 times the measured."}, "notes": ["BoltzTraP2 interpolated the bands from 150 irreducible k-points. The sums over the Fermi surface are at 300 K, without spin–orbit coupling. The plasma frequency is Drude's, unscreened. All electrons are taken to have one mean free path λ, which isn't calculated. Correlations that make electrons heavier are left out.", "These are the figures of the magnetic order that is given, and can change much with that order."], "caution": "The crystal's structure or ground state is in some doubt; see the notes after the results.", "structure": {"cell": {"a": 8.963, "c": 9.242}, "sites": [["Y", "16e", 0.0695, 0.1909, 0.2966], ["Si", "4a", 0, 0, 0], ["Sb", "8d", 0.3847, 0.25, 0.125]], "relaxed_in": "r²SCAN+rVV10", "starting_structure": "a guess, made by putting other elements into a known structure and scaling its cell"}, "values": {"plasma_frequency_eV": 1.81, "rms_fermi_velocity_1e5_m_per_s": 2.46, "resistivity_times_mean_free_path_1e-16_ohm_m2": 40.7, "lowest_plasma_frequency_eV": 1.8, "highest_plasma_frequency_eV": 1.84, "resistivity_times_mean_free_path_along_best_axis_1e-16_ohm_m2": 39.9, "resistivity_times_mean_free_path_along_worst_axis_1e-16_ohm_m2": 42.3, "spin_polarisation_of_current_percent": 76}, "ground_state": {"method": "r²SCAN+rVV10", "program": "dft", "energy_above_hull_meV_per_atom": 44, "magnetic_order": "ferromagnetic"}, "notes_on_the_results": {"notes": ["The plasma frequency is 1.80 eV in the ab plane and 1.84 along c, with a root mean square of 1.81.", "The resistivity times λ is 39.9 × 10⁻¹⁶ Ω m² in the ab plane and 42.3 along c, with a harmonic mean of 40.7.", "The mean plasma frequency is 1.70 eV for the majority spin and 0.62 eV for the minority spin, which add in squares. In these sums the two spins have 0.38 and 0.18 states per eV and atom, with root-mean-square velocities of 2.80 and 1.50 × 10⁵ m/s. With one relaxation time, the current's spin polarisation is 76%, in favour of the majority spin.", "The remaining notes are on the crystal's structure and ground state.", "DFT often gives a metal weak moments that the real one lacks, so this one's may not be real."]}, "run_times": {"this_property": ["r²SCAN+rVV10 single point with band energies, 5 runs (14 atoms, 256 k-points, spin-polarised): from 30 s (bands at 27 k-points) to 1.7 min (bands at 320 k-points) on 16 vCPUs (AMD EPYC), summing to 5.8 min.", "BoltzTraP2, band interpolation and Boltzmann transport, 3 runs (14 atoms, 16 bands): from 5 s (27 irreducible k-points) to 5 s (150 irreducible k-points) on 4 vCPUs (AMD EPYC), summing to 15 s.", "Together these used 93 vCPU-minutes."]}}